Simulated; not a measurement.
{"material": "Pmc2₁ AlInN₂(010) [wurtzite (10-10)] on Cmcm Ta₃N₅(110)", "family": "junctions of semiconductors and insulators", "design": {"substrate": "Ta3N5", "film": "AlInN2", "fit": 1}, "method": "One abrupt interface between two stoichiometric slabs in vacuum, at 0 K, with the film strained to the substrate. Indices are on the axes of each space group's standard setting. Each crystal was relaxed beforehand in r²SCAN+rVV10 in VASP. The learned potential PET-MAD ranked its faces and endings, and with D3 chose the arrangement, and but for magnetic metals and some other magnets set the film's thinning and inner displacements and each slab's far face, which DFT holds as they are. r²SCAN+rVV10 in our DFT code (PAW, 480 eV, dipole correction) relaxed up to 6 Å on each side of the interface, and the same atoms of each slab alone, for up to three pairs of endings. The values are those of the pair with the highest work of separation less the cost of its two cuts, which is the potential's less what the bare slabs gain in DFT. Band edges are those of the unstrained bulk crystals in HSE06, plus any spin–orbit shift from r²SCAN in VASP, lined up by the atoms' potentials in each slab's middle, and followed to the interface along any field there.", "check_against_measurements": {"summary": "The valence offsets were compared with published measurements on 103 pairs, whatever face was measured, and the conduction offsets on 40, many of them derived from measured gaps. They were 0.91 and 0.93 eV off (root mean square). Half of the valence offsets were within 0.38 eV, but 19 missed by over 1 eV, and the worst by 3.9 eV. Sorted afterwards, those with a face that is said to be made neutral by a partly filled plane, or with a warning of a field, did no better than predicting no change, and those with a gap of over 6 eV were about 1.2 eV off. The work and the dipole are unchecked. About a fifth of the library was added after this comparison: most of its magnets, ordered alloys and semimetals, every crystal of over 24 atoms, and those with Pr, Nd or a noble gas.", "properties": {"valence offset": {"bar": "missed, with a mean error in a change of 0.92 eV, against a bar of 0.35 and 1.76 for predicting no change", "least_change_taken_as_resolved": "0.95 eV"}, "conduction offset": {"bar": "missed, with a mean error in a change of 0.70 eV, against a bar of 0.35 and 1.42 for predicting no change", "least_change_taken_as_resolved": "0.95 eV"}}}, "known_limit": "Our DFT code often warns that a k-mesh, which is shifted off Γ, lacks the crystal's symmetry. For 107 bulk crystals with that warning, the HSE06 gaps were within 0.1 eV of VASP's. Its effect on the slabs is untested.", "warnings": ["Under this face, AlInN₂'s ordered cell has planes with unlike shares of In and Al, where a random alloy's are alike. So its bare levels and the values belong to this ordering and ending, and needn't be the alloy's.", "AlInN₂ is a small ordered cell, which stands for a crystal whose mixed atoms are usually disordered. Its gap and band edges may differ from a random one's by a few tenths of an eV.", "Nothing tests how far the two crystals would react in time, or whether this interface could be grown. Other faces, endings or oxygen contents can give very different values."], "substrate": {"formula": "Ta3N5", "space_group": "Cmcm", "lattice_lengths_A": [3.874, 10.24, 10.272], "face": "(110)", "cells_in_the_ending": 1, "outer_planes_before_relaxing": "N₃, Ta₃ at 0.6 Å, N₂ at 0.9 Å, N₂ at 1.3 Å", "on_the_relaxed_bare_face": "each element's outermost atom lies at a depth of 0.0 Å for N and 0.5 Å for Ta", "hse06_gap_eV": 2.24, "r2scan_rvv10_gap_without_spin_orbit_coupling_eV": 1.58, "spin_orbit_coupling_included": true, "bare_ionisation_energy_eV": 6.24, "bare_electron_affinity_eV": 4.01}, "film": {"formula": "AlInN2", "space_group": "Pmc2_1", "lattice_lengths_A": [3.288, 5.762, 5.368], "face": "(010)", "cells_in_the_ending": 1, "outer_planes_before_relaxing": "InN, AlN at 1.0 Å, AlN at 2.7 Å", "on_the_relaxed_bare_face": "each element's outermost atom lies at a depth of 0.0 Å for N, 0.1 Å for In and 0.7 Å for Al", "note": "The lattice lengths are the unstrained crystal's, and the bare levels the strained film's.", "hse06_gap_eV": 2.51, "r2scan_rvv10_gap_without_spin_orbit_coupling_eV": 1.75, "spin_orbit_coupling_included": true, "bare_ionisation_energy_eV": 6.14, "bare_electron_affinity_eV": 3.62}, "fit": "3 cells of AlInN₂(010) on 1 of Ta₃N₅(110), with [001] along [1-10], in 56.2 Å² and 208 atoms; the film is strained by +4.1% and +2.0% in the plane and −2.1% along its normal", "values": {"valence_offset_eV": -0.79, "conduction_offset_eV": -0.51, "work_of_separation_J_per_m2": 2.45, "shortest_distance_across_A": 2.1, "interface_dipole_eV": -0.9, "alignment": "staggered (type II), with the lower conduction edge in AlInN₂ and the higher valence edge in Ta₃N₅"}, "standard_errors": {}, "definitions": {"valence_offset_eV": "The film's valence edge less the substrate's.", "conduction_offset_eV": "The film's conduction edge less the substrate's.", "work_of_separation_J_per_m2": "The energy to part the interface into two relaxed slabs, with the film still strained.", "shortest_distance_across_A": "The shortest distance between an atom of the substrate and one of the film.", "interface_dipole_eV": "How far joining raises the film's levels against the substrate's, from where a common vacuum level puts them."}, "search": ["the learned potential PET-MAD, with D3's dispersion, relaxed 32 placings, and has a work of separation of 2.41 J/m² for this one", "Ta₃N₅ ends, before relaxing and in one cell of its face, in N₃, Ta₃ at 0.6 Å, N₂ at 0.9 Å, N₂ at 1.3 Å", "AlInN₂ ends, before relaxing and in one cell of its face, in InN, AlN at 1.0 Å, AlN at 2.7 Å", "AlInN₂'s indices are on its ordered cell's axes, and its (010) is the (10-10) face of its parent wurtzite"], "other_endings": [], "bonding": "shortest distance across 2.10 Å (N–Ta, the film's atom first); contacts within 1.17 times their covalent radii and 0.7 Å of both atoms' shortest: N–Ta 5.3 per nm² at 2.10–2.12 Å, In–N 3.6 per nm² at 2.26 Å", "structure": {"cell_A": [[5.474, 0.0, 0.0], [0.0, 10.272, 0.0], [0.0, 0.0, 60.48]], "symbols": "N N N Ta Ta Ta N N N N Ta Ta Ta N N N N N N Ta Ta Ta N N N N Ta Ta Ta N N N N N N Ta Ta Ta N N N N Ta Ta Ta N N N N N N Ta Ta Ta N N N N Ta Ta Ta N N N N N N Ta Ta Ta N N N N Ta Ta Ta N N N N N N Ta Ta Ta N N N N Ta Ta Ta N N N N N N Ta Ta Ta N N N N Ta Ta Ta N N N In N Al N N Al N In In N Al N N Al N In In N Al N N Al N In In N Al N N Al N In In N Al N N Al N In In N Al N N Al N In In N Al N N Al N In In N Al N N Al N In In N Al N N Al N In In N Al N N Al N In In N Al N N Al N In In N Al N N Al N In", "substrate_atoms": 112, "positions_from_the_learned_potential_A": [[0.02, 9.51, 7.32], [0.02, 5.9, 7.32], [0.72, 2.57, 7.62], [0.86, 7.7, 7.86], [1.36, 4.5, 8.04], [1.37, 0.64, 8.04], [2.43, 9.01, 8.16], [2.42, 6.4, 8.16], [3.3, 1.21, 8.52], [3.3, 3.93, 8.52], [4.07, 5.76, 8.8], [4.07, 9.65, 8.8], [4.64, 2.57, 9.08], [5.16, 7.7, 9.35], [0.37, 0.75, 9.61], [0.37, 4.38, 9.61], [3.91, 9.51, 10.92], [3.91, 5.9, 10.92], [4.57, 2.57, 11.17], [4.96, 7.7, 11.37], [0.09, 4.53, 11.6], [0.09, 0.61, 11.6], [0.92, 9.05, 11.96], [0.92, 6.36, 11.96], [1.83, 1.22, 12.22], [1.83, 3.91, 12.22], [2.66, 5.75, 12.54], [2.66, 9.66, 12.54], [3.27, 2.57, 12.77], [3.65, 7.7, 12.91], [4.33, 0.76, 13.17], [4.33, 4.38, 13.17], [2.53, 9.52, 14.56], [2.53, 5.89, 14.56], [3.21, 2.57, 14.82], [3.6, 7.7, 14.96], [4.2, 4.52, 15.19], [4.2, 0.62, 15.19], [5.03, 9.05, 15.51], [5.03, 6.36, 15.51], [0.46, 1.22, 15.85], [0.46, 3.91, 15.85], [1.29, 5.75, 16.16], [1.29, 9.66, 16.16], [1.89, 2.57, 16.39], [2.28, 7.7, 16.53], [2.96, 0.76, 16.79], [2.96, 4.38, 16.79], [1.16, 9.52, 18.18], [1.16, 5.89, 18.18], [1.84, 2.57, 18.44], [2.23, 7.7, 18.59], [2.83, 4.52, 18.82], [2.83, 0.62, 18.82], [3.66, 9.05, 19.13], [3.66, 6.36, 19.13], [4.56, 1.22, 19.47], [4.56, 3.91, 19.47], [5.39, 5.75, 19.78], [5.39, 9.66, 19.78], [0.52, 2.57, 20.01], [0.91, 7.7, 20.16], [1.59, 0.76, 20.42], [1.59, 4.38, 20.42], [5.26, 9.52, 21.81], [5.26, 5.89, 21.81], [0.47, 2.57, 22.06], [0.86, 7.7, 22.21], [1.46, 4.52, 22.44], [1.46, 0.62, 22.44], [2.29, 9.05, 22.75], [2.29, 6.36, 22.75], [3.19, 1.22, 23.09], [3.19, 3.91, 23.09], [4.02, 5.75, 23.41], [4.02, 9.66, 23.41], [4.63, 2.57, 23.64], [5.01, 7.7, 23.78], [0.22, 0.76, 24.04], [0.22, 4.38, 24.04], [3.89, 9.52, 25.43], [3.89, 5.89, 25.43], [4.58, 2.57, 25.69], [4.96, 7.7, 25.83], [0.09, 4.52, 26.06], [0.09, 0.62, 26.06], [0.92, 9.05, 26.39], [0.92, 6.36, 26.38], [1.82, 1.22, 26.7], [1.82, 3.91, 26.7], [2.65, 5.75, 27.04], [2.65, 9.65, 27.04], [3.25, 2.57, 27.25], [3.64, 7.71, 27.41], [4.31, 0.76, 27.64], [4.32, 4.38, 27.64], [2.51, 9.55, 29.06], [2.51, 5.86, 29.06], [3.17, 2.57, 29.28], [3.53, 7.7, 29.48], [4.14, 4.51, 29.67], [4.14, 0.63, 29.67], [4.93, 9.05, 30.22], [4.93, 6.36, 30.22], [0.42, 1.19, 30.31], [0.42, 3.94, 30.32], [1.28, 5.8, 30.74], [1.28, 9.61, 30.74], [1.75, 2.57, 30.83], [2.15, 7.7, 30.88], [2.95, 0.81, 31.27], [2.95, 4.32, 31.28], [0.64, 6.0, 53.02], [4.06, 6.0, 53.16], [3.57, 7.71, 52.46], [1.65, 7.71, 52.27], [4.4, 7.71, 50.7], [0.82, 7.71, 50.52], [1.37, 6.0, 49.77], [3.59, 6.0, 49.69], [0.83, 6.0, 47.67], [4.09, 6.0, 47.57], [3.56, 7.71, 46.77], [1.65, 7.72, 46.64], [4.39, 7.72, 45.07], [0.82, 7.71, 44.95], [1.35, 5.99, 44.14], [3.57, 6.0, 44.05], [0.83, 6.0, 42.03], [4.09, 6.0, 41.93], [3.56, 7.71, 41.13], [1.65, 7.72, 41.0], [4.39, 7.72, 39.43], [0.82, 7.71, 39.31], [1.35, 5.99, 38.5], [3.57, 6.0, 38.41], [0.83, 6.01, 36.39], [4.09, 6.03, 36.3], [3.54, 7.71, 35.47], [1.63, 7.71, 35.31], [4.34, 7.71, 33.71], [0.8, 7.71, 33.59], [1.28, 5.96, 32.83], [3.57, 5.92, 32.8], [0.64, 9.42, 53.02], [4.06, 9.42, 53.16], [3.57, 0.86, 52.46], [1.65, 0.86, 52.27], [4.4, 0.86, 50.7], [0.82, 0.86, 50.52], [1.37, 9.42, 49.77], [3.59, 9.42, 49.69], [0.83, 9.42, 47.67], [4.09, 9.42, 47.57], [3.56, 0.86, 46.77], [1.65, 0.87, 46.64], [4.39, 0.87, 45.07], [0.82, 0.86, 44.95], [1.35, 9.42, 44.14], [3.57, 9.42, 44.05], [0.83, 9.42, 42.03], [4.09, 9.42, 41.93], [3.56, 0.86, 41.13], [1.65, 0.87, 41.0], [4.39, 0.87, 39.43], [0.82, 0.86, 39.31], [1.35, 9.42, 38.5], [3.57, 9.42, 38.41], [0.83, 9.41, 36.39], [4.09, 9.39, 36.3], [3.58, 0.85, 35.56], [1.68, 0.85, 35.4], [4.45, 0.85, 33.9], [0.86, 0.87, 33.7], [1.28, 9.46, 32.83], [3.57, 9.5, 32.8], [0.64, 2.57, 53.02], [4.06, 2.57, 53.16], [3.57, 4.28, 52.46], [1.65, 4.29, 52.27], [4.4, 4.29, 50.7], [0.82, 4.29, 50.52], [1.37, 2.57, 49.77], [3.59, 2.57, 49.69], [0.83, 2.58, 47.67], [4.09, 2.57, 47.57], [3.56, 4.29, 46.77], [1.65, 4.29, 46.64], [4.39, 4.29, 45.07], [0.82, 4.29, 44.95], [1.35, 2.57, 44.14], [3.57, 2.58, 44.05], [0.83, 2.58, 42.03], [4.09, 2.57, 41.93], [3.56, 4.29, 41.13], [1.65, 4.29, 41.0], [4.39, 4.29, 39.43], [0.82, 4.29, 39.31], [1.35, 2.57, 38.5], [3.57, 2.58, 38.41], [0.85, 2.57, 36.41], [4.1, 2.57, 36.32], [3.58, 4.3, 35.56], [1.68, 4.29, 35.4], [4.45, 4.3, 33.9], [0.86, 4.27, 33.7], [1.4, 2.57, 32.9], [3.65, 2.58, 32.99]], "relaxed_positions_A": [[0.02, 9.51, 7.32], [0.02, 5.9, 7.32], [0.72, 2.57, 7.62], [0.86, 7.7, 7.86], [1.36, 4.5, 8.04], [1.37, 0.64, 8.04], [2.43, 9.01, 8.16], [2.42, 6.4, 8.16], [3.3, 1.21, 8.52], [3.3, 3.93, 8.52], [4.07, 5.76, 8.8], [4.07, 9.65, 8.8], [4.64, 2.57, 9.08], [5.16, 7.7, 9.35], [0.37, 0.75, 9.61], [0.37, 4.38, 9.61], [3.91, 9.51, 10.92], [3.91, 5.9, 10.92], [4.57, 2.57, 11.17], [4.96, 7.7, 11.37], [0.09, 4.53, 11.6], [0.09, 0.61, 11.6], [0.92, 9.05, 11.96], [0.92, 6.36, 11.96], [1.83, 1.22, 12.22], [1.83, 3.91, 12.22], [2.66, 5.75, 12.54], [2.66, 9.66, 12.54], [3.27, 2.57, 12.77], [3.65, 7.7, 12.91], [4.33, 0.76, 13.17], [4.33, 4.38, 13.17], [2.53, 9.52, 14.56], [2.53, 5.89, 14.56], [3.21, 2.57, 14.82], [3.6, 7.7, 14.96], [4.2, 4.52, 15.19], [4.2, 0.62, 15.19], [5.03, 9.05, 15.51], [5.03, 6.36, 15.51], [0.46, 1.22, 15.85], [0.46, 3.91, 15.85], [1.29, 5.75, 16.16], [1.29, 9.66, 16.16], [1.89, 2.57, 16.39], [2.28, 7.7, 16.53], [2.96, 0.76, 16.79], [2.96, 4.38, 16.79], [1.16, 9.52, 18.18], [1.16, 5.89, 18.18], [1.84, 2.57, 18.44], [2.23, 7.7, 18.59], [2.83, 4.52, 18.82], [2.83, 0.62, 18.82], [3.66, 9.05, 19.13], [3.66, 6.36, 19.13], [4.56, 1.22, 19.47], [4.56, 3.91, 19.47], [5.39, 5.75, 19.78], [5.39, 9.66, 19.78], [0.52, 2.57, 20.01], [0.91, 7.7, 20.16], [1.59, 0.76, 20.42], [1.59, 4.38, 20.42], [5.26, 9.52, 21.81], [5.26, 5.89, 21.81], [0.47, 2.57, 22.06], [0.86, 7.7, 22.21], [1.46, 4.52, 22.44], [1.46, 0.62, 22.44], [2.29, 9.05, 22.75], [2.29, 6.36, 22.75], [3.19, 1.22, 23.09], [3.19, 3.91, 23.09], [4.02, 5.75, 23.41], [4.02, 9.66, 23.41], [4.63, 2.57, 23.64], [5.01, 7.7, 23.78], [0.22, 0.76, 24.04], [0.22, 4.38, 24.04], [3.89, 9.52, 25.43], [3.89, 5.89, 25.43], [4.58, 2.57, 25.69], [4.96, 7.7, 25.83], [0.09, 4.52, 26.06], [0.09, 0.62, 26.06], [0.92, 9.05, 26.39], [0.92, 6.36, 26.39], [1.82, 1.22, 26.71], [1.82, 3.92, 26.71], [2.65, 5.76, 27.04], [2.65, 9.65, 27.04], [3.25, 2.57, 27.24], [3.64, 7.7, 27.41], [4.32, 0.75, 27.65], [4.32, 4.38, 27.65], [2.54, 9.55, 29.07], [2.54, 5.86, 29.07], [3.19, 2.57, 29.28], [3.56, 7.7, 29.48], [4.17, 4.51, 29.67], [4.17, 0.63, 29.67], [4.96, 9.04, 30.23], [4.96, 6.37, 30.23], [0.47, 1.18, 30.29], [0.47, 3.96, 30.29], [1.3, 5.82, 30.72], [1.3, 9.59, 30.72], [1.77, 2.57, 30.81], [2.2, 7.7, 30.9], [3.02, 0.83, 31.3], [3.02, 4.31, 31.3], [0.67, 5.99, 53.03], [4.09, 5.99, 53.17], [3.59, 7.7, 52.48], [1.67, 7.7, 52.28], [4.42, 7.7, 50.71], [0.85, 7.7, 50.53], [1.39, 5.99, 49.78], [3.61, 5.99, 49.7], [0.86, 5.99, 47.68], [4.11, 5.99, 47.58], [3.58, 7.7, 46.78], [1.67, 7.71, 46.65], [4.41, 7.71, 45.08], [0.84, 7.7, 44.96], [1.38, 5.99, 44.15], [3.59, 5.99, 44.06], [0.86, 5.99, 42.04], [4.11, 5.99, 41.94], [3.58, 7.7, 41.14], [1.67, 7.71, 41.01], [4.41, 7.71, 39.44], [0.84, 7.7, 39.32], [1.38, 5.99, 38.51], [3.59, 5.99, 38.42], [0.86, 6.01, 36.38], [4.12, 6.03, 36.31], [3.57, 7.71, 35.46], [1.66, 7.7, 35.3], [4.37, 7.71, 33.7], [0.82, 7.7, 33.58], [1.31, 5.95, 32.82], [3.6, 5.91, 32.79], [0.67, 9.42, 53.03], [4.09, 9.41, 53.17], [3.59, 0.86, 52.48], [1.67, 0.86, 52.28], [4.42, 0.86, 50.71], [0.85, 0.86, 50.53], [1.39, 9.42, 49.78], [3.61, 9.42, 49.7], [0.86, 9.42, 47.68], [4.11, 9.41, 47.58], [3.58, 0.86, 46.78], [1.67, 0.86, 46.65], [4.41, 0.86, 45.08], [0.84, 0.86, 44.96], [1.38, 9.41, 44.15], [3.59, 9.42, 44.06], [0.86, 9.42, 42.04], [4.11, 9.41, 41.94], [3.58, 0.86, 41.14], [1.67, 0.86, 41.01], [4.41, 0.86, 39.44], [0.84, 0.86, 39.32], [1.38, 9.41, 38.51], [3.59, 9.42, 38.42], [0.86, 9.4, 36.38], [4.12, 9.39, 36.31], [3.61, 0.84, 35.56], [1.72, 0.85, 35.4], [4.49, 0.85, 33.91], [0.89, 0.87, 33.69], [1.31, 9.46, 32.82], [3.6, 9.51, 32.79], [0.67, 2.57, 53.03], [4.09, 2.57, 53.17], [3.59, 4.28, 52.48], [1.67, 4.28, 52.28], [4.42, 4.28, 50.71], [0.85, 4.28, 50.53], [1.39, 2.57, 49.78], [3.61, 2.57, 49.7], [0.86, 2.57, 47.68], [4.11, 2.57, 47.58], [3.58, 4.28, 46.78], [1.67, 4.29, 46.65], [4.41, 4.29, 45.08], [0.84, 4.28, 44.96], [1.38, 2.56, 44.15], [3.59, 2.57, 44.06], [0.86, 2.57, 42.04], [4.11, 2.57, 41.94], [3.58, 4.28, 41.14], [1.67, 4.29, 41.01], [4.41, 4.29, 39.44], [0.84, 4.28, 39.32], [1.38, 2.56, 38.51], [3.59, 2.57, 38.42], [0.87, 2.57, 36.4], [4.13, 2.57, 36.34], [3.61, 4.3, 35.56], [1.72, 4.29, 35.4], [4.49, 4.29, 33.91], [0.89, 4.27, 33.69], [1.43, 2.57, 32.9], [3.68, 2.57, 32.97]], "largest_force_eV_per_A": 0.013}, "run_times": ["structure search with the learned potential PET-MAD and D3 (208 atoms): 296 s on 16 vCPUs (Intel Xeon).", "r²SCAN+rVV10 potentials and edges of a bulk crystal in our DFT code, 2 runs (8 to 16 atoms): 5 to 6 s each on 16 vCPUs (AMD EPYC).", "HSE06 band edges of a bulk crystal in our DFT code, 2 runs (8 to 16 atoms): 9 to 13 s each on 16 vCPUs (AMD EPYC).", "r²SCAN+rVV10 relaxation of a slab in our DFT code, 3 runs (96 to 208 atoms): 72 to 1,037 s each on 16 vCPUs (AMD EPYC).", "r²SCAN+rVV10 single point of a slab in our DFT code, 3 runs (96 to 208 atoms): 39 to 195 s each on 16 vCPUs (AMD EPYC)."]}